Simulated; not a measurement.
{"series": "Adsorption of ZrCp(NMe2)3 on monoclinic HfO₂(001)", "what_changes": "how the surface is ended", "about": "These values are gathered from the members' own records, and the series may have further members that aren't given here. A pair of members is compared in the methods that have both. The methods disagree on it if two put it in opposite orders, each by more than any stated margin, and it's otherwise too close to tell if one is within that margin. Signs are counted likewise. A percentage is null where the mean size is within the margin. Agreement between methods doesn't show that they're right.", "quantities": [{"quantity": "adsorption energy, in eV", "methods_and_checks": ["Plane-wave PAW DFT, with one adsorbate in a periodic slab's cell. A learned potential proposed the poses, r²SCAN+rVV10 relaxed the best, and the other functionals took its lowest structure, which they relaxed again on metals and left as it was elsewhere, so another form may be lower in them. Each value is for the lowest structure found in which the adsorbate stays whole, counted from the clean slab and the free adsorbate, and is negative for binding. A member that reacted in every start, or in effect in its lowest structure, is missing. Reactions weren't searched for and no barrier was calculated, so a member with no remark on a lower product may be only metastable too. Members can also differ in their cell, as each one's coverage shows, and unlike surfaces in their slab's thickness and in how fully they're ended."], "members": [{"member": "bare monoclinic HfO₂(001)", "note": "0.9 per nm²; N bonded to the surface's Hf at 2.17 Å, with 1 Zr–N bond much stretched, with 1 Hf–O bond of the slab opened; counted from a metastable form of the clean slab; its class is unchecked against measurements; its own record has a doubt", "r²SCAN+rVV10": -4.27, "rev-vdW-DF2": -3.45, "RPBE-D3": -3.2, "HSE06-D3": -4.45, "ωB97M-V": -4.63}, {"member": "fluorinated monoclinic HfO₂(001), with 7.6 bridging F per nm²", "note": "0.9 per nm²; N bonded to the surface's Hf at 2.23 Å; counted from a metastable form of the clean slab; its class is unchecked against measurements", "r²SCAN+rVV10": -2.54, "rev-vdW-DF2": -1.86, "RPBE-D3": -1.63, "HSE06-D3": -2.54, "ωB97M-V": -2.88}, {"member": "aminated monoclinic HfO₂(001), with 3.8 bridging NH₂ and 3.8 bridging OH per nm²", "note": "0.9 per nm²; hydrogen-bonded; counted from a metastable form of the clean slab; its class is unchecked against measurements", "r²SCAN+rVV10": -1.09, "rev-vdW-DF2": -0.89, "RPBE-D3": -1.15, "HSE06-D3": -1.29, "ωB97M-V": -1.2}, {"member": "hydroxylated monoclinic HfO₂(001), with 7.6 bridging OH per nm²", "note": "0.9 per nm²; Zr bonded to the surface's O at 2.21 Å, hydrogen-bonded; the search also met a lower product of a reaction, at -2.04 eV in r²SCAN+rVV10; its class is unchecked against measurements", "r²SCAN+rVV10": -1.46, "rev-vdW-DF2": -0.98, "RPBE-D3": -1.02, "HSE06-D3": -1.6, "ωB97M-V": -1.61}], "agreement": {"margin": 0.05, "all methods": {"on_each_member's_sign": {"agree": 4, "disagree": 0}, "on_each_pair's_order": {"agree": 5, "disagree": 1}}, "rev-vdW-DF2 against r²SCAN+rVV10": {"on_each_member's_sign": {"agree": 4, "disagree": 0}, "on_each_pair's_order": {"agree": 6, "disagree": 0}, "mean_difference": 0.545, "mean_absolute_difference_as_percent_of_the_mean_size": 23.3, "mean_absolute_difference_in_changes_between_members_as_percent_of_their_mean_size": 19.4}, "RPBE-D3 against r²SCAN+rVV10": {"on_each_member's_sign": {"agree": 4, "disagree": 0}, "on_each_pair's_order": {"agree": 5, "disagree": 1}, "mean_difference": 0.59, "mean_absolute_difference_as_percent_of_the_mean_size": 26.5, "mean_absolute_difference_in_changes_between_members_as_percent_of_their_mean_size": 36.3}, "HSE06-D3 against r²SCAN+rVV10": {"on_each_member's_sign": {"agree": 4, "disagree": 0}, "on_each_pair's_order": {"agree": 6, "disagree": 0}, "mean_difference": -0.13, "mean_absolute_difference_as_percent_of_the_mean_size": 5.6, "mean_absolute_difference_in_changes_between_members_as_percent_of_their_mean_size": 6.0}, "ωB97M-V against r²SCAN+rVV10": {"on_each_member's_sign": {"agree": 4, "disagree": 0}, "on_each_pair's_order": {"agree": 6, "disagree": 0}, "mean_difference": -0.24, "mean_absolute_difference_as_percent_of_the_mean_size": 10.3, "mean_absolute_difference_in_changes_between_members_as_percent_of_their_mean_size": 8.9}}}]}